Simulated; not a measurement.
{"property": "the segregation of a surface solute to a step, and its effect on the step's energy", "crystal": "bcc Mo", "terrace": "(110)", "step": "the step along [1-11]", "guest": "Sn", "series": ["Solutes at the step along [1-11] on Mo(110), by the guest", "Sn as a solute at steps, by the surface and its step"], "method": "Plane-wave PAW DFT in VASP 6.6.1, in r²SCAN+rVV10, PBEsol and RPBE, with the datasets Mo_pv and Sn_d (made for PBE), a cutoff of 400 eV and 0.3 eV of first-order Methfessel–Paxton smearing, from which the energies are extrapolated to none. In rVV10, b is 11.95. PBEsol relaxed the atoms, keeping their symmetry, until no force passed 0.020 eV/Å, with rough real-space projectors and 8 k-points in the whole zone. Each method's energy is a single point on that structure, stretched to the method's own bulk lattice, on 18 k-points in PBEsol and as dense a mesh in the others. The runs have no spin. There is no spin–orbit, zero-point or thermal term. No reconstruction was tried, though some real faces and edges have one. The slab is a (5 4 -1) vicinal face of 69 atoms, about 5 layers thick with its lowest 33 atoms held, whose terraces are 11.5 Å wide. It has one guest in each 8.1 Å along the steps. All sites share that cell and k-mesh, and the single points have a dipole correction.", "definitions": "The guest took the place of one Mo atom in the top layer: in the terrace's middle, in the step's edge, or in its foot, which is the lower terrace's first bare row. It was also added against the step, where the next row would begin, and in each sort of hollow in the terrace's middle. Those slabs have one more Mo atom, which is counted at the bulk metal's energy, as if it came from a kink. Deeper sites, kinks and pairs of guests weren't tried, and any of them may lie lower. The binding is the lowest energy in the terrace's middle less the lowest at the step, so a positive one means that the guest gathers at steps. The ratio of occupancies is the Boltzmann factor of that alone, for dilute guests in equilibrium. The change in the step's energy is for moving one guest from the terraces to each 8.1 Å of step. Distances are PBEsol's, with the edge and the terrace's plane taken at the unrelaxed sites, and neighbours' coordinates are along the step, across it towards the lower terrace, and up from the terrace. A change in the work function is from the clean slab's, is converged only to about 0.04 eV, and is left out where a run's density hadn't settled enough for that.", "known_errors": "This method missed our check against 30 observations of whether a guest gathers at steps, which asked it to beat always guessing steps. The sign of r²SCAN+rVV10's binding was right in 27 of the 29 that it was run on, and PBEsol's and RPBE's in 28 of 30, exactly as many as by that guess. Every wrong sign was that of a binding within about 0.06 eV of zero, and r²SCAN+rVV10's for Fe in Pt compared unlike magnetic states. The test is weak: only two of the observed guests stay on terraces, several were seen as rows and not as single atoms, and it doesn't test the binding's size. Those counts are for our usual k-mesh. On a denser one, r²SCAN+rVV10's binding of S on Cu(100) goes from just under zero to 0.02 eV, which makes that sign wrong too. The cell's size is the largest numerical error that we found. In PBEsol tests of guests on Cu, Mo and Ru, terraces about 1.5 times as wide moved the binding by 0.01 to 0.12 eV, which is 5 to 40% of those over 0.1 eV. From five to seven layers, that of Cu in Mo ranged from 0.30 to 0.35 eV. From five to eight, that of In in Cu fell from 0.13 to 0.09 eV, though on a denser k-mesh only from 0.11 to 0.10. Denser meshes moved four guests' bindings by at most 0.02 eV (17%), but that of S on a thinner slab of Cu(100) from 0.03 to 0.06 eV. For 40 guests on Cu and Ag that we chose for their sensitivity to the mesh, one 1.4 times as dense each way as our usual one moved the bindings by a median of 0.03 eV and by at most 0.05 eV, and those over 0.1 eV by 4 to 30%. On Al, a mesh 1.7 times as dense each way as our usual one moved them by up to 0.05 eV, which took that of Ag from 0.25 to 0.20 eV (20%). Relaxing in each method moved those of In and O on Cu, which have no spin, by under 0.01 eV (5%). In r²SCAN+rVV10 it lowered that of Mo in Cu, whose moment differs between methods, by 0.03 eV (19%). Randomly moved starts found no lower site in four cases.", "binding_to_the_step_eV": {"r²SCAN+rVV10": 0.25, "PBEsol": 0.22, "RPBE": 0.21}, "agreement": "The methods agree on its sign, and their range is 15% of their mean.", "energies_relative_to_that_in_the_terrace_eV": {"in the edge": {"r²SCAN+rVV10": -0.25, "PBEsol": -0.22, "RPBE": -0.21}, "in the foot": {"r²SCAN+rVV10": 1.37, "PBEsol": 1.3, "RPBE": 1.28}, "added against the step": {"r²SCAN+rVV10": -0.03, "PBEsol": -0.03, "RPBE": -0.07}, "added on the terrace": {"r²SCAN+rVV10": 0.82, "PBEsol": 0.8, "RPBE": 0.62}}, "lowest_at_the_step": {"r²SCAN+rVV10": "in the edge", "PBEsol": "in the edge", "RPBE": "in the edge"}, "check_of_the_k_mesh": "On the relaxations' mesh, which is about 1.5 times as coarse each way, PBEsol's binding changes by +29 meV (13%), and its energies relative to the terrace by up to 48 meV. The values' own mesh usually errs by much less.", "log10_of_the_ratio_of_the_best_step_site's_occupancy_to_the_best_terrace_site's": {"25 °C": {"r²SCAN+rVV10": 4.2, "PBEsol": 3.6, "RPBE": 3.6}, "200 °C": {"r²SCAN+rVV10": 2.6, "PBEsol": 2.3, "RPBE": 2.3}, "400 °C": {"r²SCAN+rVV10": 1.9, "PBEsol": 1.6, "RPBE": 1.6}}, "change_in_the_step's_energy_at_this_coverage_meV_per_ang": {"r²SCAN+rVV10": -30, "PBEsol": -26, "RPBE": -26}, "clean_step_energy_from_thicker_slabs_meV_per_ang": {"r²SCAN+rVV10": 179, "PBEsol": 168, "RPBE": 142}, "sites": [{"site": 1, "place": "in the terrace", "nearest_atoms": "6 Mo of the terrace at 2.83 to 3.16 Å and 2 Mo beneath the surface at 3.12 Å", "above_the_terrace's_plane_ang": 0.48, "energy_relative_to_that_in_the_terrace_eV": {"r²SCAN+rVV10": 0.0, "PBEsol": 0.0, "RPBE": 0.0}, "change_in_the_work_function_eV": {"PBEsol": -0.03}, "neighbours_from_the_guest_ang": ["Mo 2.77 0.05 -0.58", "Mo -2.77 -0.04 -0.58", "Mo -0.93 -2.63 -0.58", "Mo 1.01 2.59 -0.61", "Mo -1.76 2.46 -0.58", "Mo -0.89 1.26 -2.70", "Mo 0.91 -1.28 -2.70", "Mo 1.82 -2.53 -0.55", "Mo -1.79 -1.27 -2.68", "Mo 1.80 1.26 -2.69"]}, {"site": 2, "place": "in the edge", "nearest_atoms": "2 Mo of the edge at 2.77 to 2.83 Å, 2 Mo of the foot at 2.91 to 3.15 Å, 1 Mo beneath the surface at 2.94 Å and 2 Mo of the terrace at 2.95 to 3.16 Å", "beyond_the_edge_ang": 0.1, "above_the_edge_ang": 0.22, "energy_relative_to_that_in_the_terrace_eV": {"r²SCAN+rVV10": -0.25, "PBEsol": -0.22, "RPBE": -0.21}, "change_in_the_work_function_eV": {"PBEsol": 0.02}, "neighbours_from_the_guest_ang": ["Mo 2.73 -0.21 -0.42", "Mo -2.78 -0.24 -0.43", "Mo -1.03 1.22 -2.43", "Mo 0.81 -1.39 -2.47", "Mo -1.03 -2.74 -0.35", "Mo 1.69 1.18 -2.37", "Mo 1.71 -2.63 -0.33", "Mo -1.89 -1.36 -2.44"]}, {"site": 3, "place": "in the foot", "nearest_atoms": "2 Mo of the terrace at 2.73 to 2.89 Å, 2 Mo of the edge at 2.74 to 2.90 Å, 2 Mo of the foot at 2.79 to 2.86 Å and 2 Mo beneath the surface at 3.01 to 3.03 Å", "beyond_the_edge_ang": 1.61, "above_the_edge_ang": -1.68, "energy_relative_to_that_in_the_terrace_eV": {"r²SCAN+rVV10": 1.37, "PBEsol": 1.3, "RPBE": 1.28}, "neighbours_from_the_guest_ang": ["Mo 1.13 2.40 -0.66", "Mo 1.12 -1.90 1.62", "Mo -2.72 -0.32 -0.51", "Mo 2.80 -0.31 -0.48", "Mo -1.69 2.25 -0.64", "Mo -1.73 -1.78 1.51", "Mo -0.82 0.96 -2.73", "Mo -0.81 -2.87 -0.54", "Mo 0.98 -1.57 -2.73", "Mo 1.89 0.96 -2.72", "Mo 1.89 -2.88 -0.55"]}, {"site": 4, "place": "added against the step", "nearest_atoms": "2 Mo of the foot at 2.80 to 3.10 Å, 2 Mo of the terrace at 2.81 to 3.16 Å and 2 Mo of the edge at 2.84 to 3.15 Å", "beyond_the_edge_ang": 2.55, "above_the_edge_ang": 0.04, "energy_relative_to_that_in_the_terrace_eV": {"r²SCAN+rVV10": -0.03, "PBEsol": -0.03, "RPBE": -0.07}, "neighbours_from_the_guest_ang": ["Mo 0.93 -1.29 -2.31", "Mo -0.92 1.32 -2.31", "Mo -0.95 -2.67 -0.20", "Mo -1.82 -1.22 -2.18", "Mo 1.80 -2.58 -0.21", "Mo 1.79 1.27 -2.27"]}, {"site": 5, "place": "added on the terrace", "nearest_atoms": "4 Mo of the terrace at 2.72 to 3.08 Å", "above_the_terrace's_plane_ang": 2.11, "energy_relative_to_that_in_the_terrace_eV": {"r²SCAN+rVV10": 0.82, "PBEsol": 0.8, "RPBE": 0.62}, "change_in_the_work_function_eV": {"PBEsol": -0.01}, "neighbours_from_the_guest_ang": ["Mo -0.96 1.28 -2.20", "Mo 0.94 -1.37 -2.18", "Mo 1.77 1.23 -2.14", "Mo -1.78 -1.32 -2.14"]}], "clean_slab_in_PBEsol": {"work_function_eV": 4.45, "atom_of_the_terrace": {"neighbours_within_3.3_ang": 10, "filled_d_states'_centre_relative_to_the_Fermi_level_eV": -2.32}, "atom_of_the_foot": {"neighbours_within_3.3_ang": 12, "filled_d_states'_centre_relative_to_the_Fermi_level_eV": -2.53}, "atom_of_the_edge": {"neighbours_within_3.3_ang": 8, "filled_d_states'_centre_relative_to_the_Fermi_level_eV": -2.2}}, "bulk_lattices_ang": {"r²SCAN+rVV10": {"a": 3.149}, "PBEsol": {"a": 3.128}, "RPBE": {"a": 3.174}}, "run_times": ["r²SCAN+rVV10 fit of a bulk lattice, in VASP (1 atoms): 108 s on 16 vCPUs (AMD EPYC).", "PBEsol fit of a bulk lattice, in VASP (1 atoms): 34 s on 16 vCPUs (AMD EPYC).", "RPBE fit of a bulk lattice, in VASP (1 atoms): 27 s on 16 vCPUs (Intel Xeon).", "PBEsol relaxation of a slab, in VASP (23 atoms): 602 s on 16 vCPUs (AMD EPYC).", "PBEsol relaxation of a slab, in VASP, 5 runs (69 to 70 atoms): 861 to 1,872 s each on 32 vCPUs (AMD EPYC).", "PBEsol single point of a slab, in VASP, 7 runs (69 to 70 atoms): 595 to 1,593 s each on 32 vCPUs (AMD EPYC).", "r²SCAN+rVV10 single point of a slab, in VASP, 5 runs (69 to 70 atoms): 1,227 to 1,887 s each on 32 vCPUs (AMD EPYC, Intel Xeon).", "RPBE single point of a slab, in VASP, 5 runs (69 to 70 atoms): 1,048 to 1,307 s each on 32 vCPUs (AMD EPYC)."]}